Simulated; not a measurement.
{"title": "Ordered monolayers of R–PO(OH)₂ (R = benzyl) on bare Rh(111)", "method": "Plane-wave PAW DFT in VASP 6.6.1, at 0 K with no vibrations. rev-vdW-DF2 relaxed the structures, and r²SCAN+rVV10, optB88-vdW and BEEF-vdW are single points on those. The three vdW-DFs use VASP's recommended PAW datasets at 500 eV, and r²SCAN+rVV10 harder ones at 600 eV. The single points have real-space projectors, a dipole correction and on a metal a finer mesh of k-points than the relaxations. Smearing is Gaussian, of 0.15 eV on a metal and otherwise 0.03, and energies are extrapolated to none. At each density, rigid molecules with extended chains were packed from random starts, the learned potential PET-MAD-S with D3 relaxed and varied the best of those, and DFT relaxed the lowest few. The free molecule is the lowest of up to four conformers, with its chain extended. A second search on the potential began from the lowest arrangements of the heads and their protons that it had found with ethyl tails. Where a layer seemed to lie too high it had a further start, which was built from a like layer with another tail or on a like face, or came from a longer search on the potential. Further searches started with a ring lying flat on the face, and at each density also with an upright molecule beside it. That one had to stay bound to the face.", "known_errors": "This kind of calculation missed our marks against measured monolayers, each of which was compared at its measured density, or else at the one with the lowest energy per molecule. For 33 layers the change of work function was off by 0.5 to 0.6 eV (69 to 87%, by the functional), mostly too negative, which is about as poor as guessing one value. Only 8 of those were measured from a clean face, and there rev-vdW-DF2 was off by 0.4 eV (56%). The tilts of 22 were off by 23° (109%), mostly too large. The thicknesses of 13 were off by 18%, and the densities of 18 by 19%, both mostly too small. The energies are unchecked. A second, harder search of 55 random layers found a packing over 0.1 eV lower for 3 of them, by up to 0.3 eV (16%). It moved their changes of work function, which depend strongly on the packing, by about 0.14 eV (12%) on average, and by up to 1.6 eV. Finer k-points moved 16 layers' energies by at most 0.02 eV (0.3% on average). The layer is a perfect crystal with at most three molecules in its cell, on a flat face. So small a cell can space the heads unevenly, which overstates a layer's crowding. A real layer has disordered chains, domains and pinholes, and may rebuild the face, as thiolates do on Cu, Ag and Au by binding adatoms. The search started from the stated form of the head, with acidic protons free to move, so another form may be lower. No barrier to forming the layer, or to its falling apart, was calculated. The energies leave out the entropy that a gas loses on binding, and any solvent, so they don't by themselves say which density forms. ", "face": {"name": "bare Rh(111)", "made": "The slab was cut from the bulk crystal, with 4 atomic layers. The lowest 2 are held at the bulk's places. It keeps the lattice constants of r²SCAN+rVV10, and was relaxed again in each layer's own cell.", "caveat": "In r²SCAN+rVV10 this slab is slightly lower with weak magnetic moments, which are probably an artefact of the functional."}, "molecule": {"formula": "C₇H₉O₃P", "smiles": "OP(=O)(O)Cc1ccccc1", "R": "benzyl"}, "equation": "R–PO(OH)₂ → RPO₃H* + ½ H₂", "notation": "* marks what is on the face, and a negative energy is downhill from the clean face and the gas. A tilt is from the face's normal, and the thickness runs from the clean face's highest atom to each molecule's highest, both other than H, and is averaged over the cell's molecules. The change of work function is that of the vacuum level over the face, against that under the slab.", "layers": [{"molecules_per_nm²": 4.6, "area_per_molecule_Å²": 21.7, "molecules_in_the_cell": 2, "k_points": "5×9", "energy_of_the_equation_per_molecule_eV": {"rev-vdW-DF2": -1.68, "r²SCAN+rVV10": -2.03, "optB88-vdW": -1.97, "BEEF-vdW": -0.86}, "energy_per_area_in_rev-vdW-DF2_eV_per_nm²": -7.7, "change_of_work_function_eV": {"rev-vdW-DF2": -1.87, "r²SCAN+rVV10": -1.77, "optB88-vdW": -1.82, "BEEF-vdW": -1.64}, "work_function_of_the_clean_slab_eV": {"rev-vdW-DF2": 5.46, "r²SCAN+rVV10": 5.25, "optB88-vdW": 5.46, "BEEF-vdW": 5.36}, "tilt_of_each_tail_degrees": [55, 35], "thickness_Å": 7.8, "each_molecule's_bonds_to_the_face_Å": ["O–Rh 2.13, O–Rh 2.18, O–Rh 2.33", "O–Rh 2.14, O–Rh 2.15"], "packings_relaxed_with_the_potential": 240, "DFT's_other_packings_above_it_eV_per_molecule": [0.06, 0.14, 0.2]}, {"molecules_per_nm²": 4.02, "area_per_molecule_Å²": 24.9, "molecules_in_the_cell": 2, "k_points": "4×9", "energy_of_the_equation_per_molecule_eV": {"rev-vdW-DF2": -1.81, "r²SCAN+rVV10": -2.14, "optB88-vdW": -2.09, "BEEF-vdW": -1.19}, "energy_per_area_in_rev-vdW-DF2_eV_per_nm²": -7.3, "change_of_work_function_eV": {"rev-vdW-DF2": -1.67, "r²SCAN+rVV10": -1.58, "optB88-vdW": -1.63, "BEEF-vdW": -1.46}, "work_function_of_the_clean_slab_eV": {"rev-vdW-DF2": 5.45, "r²SCAN+rVV10": 5.25, "optB88-vdW": 5.46, "BEEF-vdW": 5.36}, "tilt_of_each_tail_degrees": [41, 41], "thickness_Å": 7.8, "each_molecule's_bonds_to_the_face_Å": ["O–Rh 2.12, O–Rh 2.14", "O–Rh 2.12, O–Rh 2.14"], "packings_relaxed_with_the_potential": 239, "DFT's_other_packings_above_it_eV_per_molecule": [0.01, 0.04, 0.09]}, {"molecules_per_nm²": 3.22, "area_per_molecule_Å²": 31.1, "molecules_in_the_cell": 2, "k_points": "6×5", "energy_of_the_equation_per_molecule_eV": {"rev-vdW-DF2": -2.05, "r²SCAN+rVV10": -2.46, "optB88-vdW": -2.14, "BEEF-vdW": -0.85}, "energy_per_area_in_rev-vdW-DF2_eV_per_nm²": -6.6, "change_of_work_function_eV": {"rev-vdW-DF2": -1.27, "r²SCAN+rVV10": -1.18, "optB88-vdW": -1.23, "BEEF-vdW": -1.07}, "work_function_of_the_clean_slab_eV": {"rev-vdW-DF2": 5.46, "r²SCAN+rVV10": 5.25, "optB88-vdW": 5.46, "BEEF-vdW": 5.37}, "tilt_of_each_tail_degrees": [107, 75], "thickness_Å": 5.1, "each_molecule's_bonds_to_the_face_Å": ["C–Rh 2.12, O–Rh 2.14, C–Rh 2.14, C–Rh 2.16, O–Rh 2.18, C–Rh 2.23, C–Rh 2.24, C–Rh 2.26, C–Rh 2.66", "O–Rh 2.10, O–Rh 2.42"], "packings_relaxed_with_the_potential": 239, "DFT's_other_packings_above_it_eV_per_molecule": [0.18, 0.19, 0.19], "doubts": ["Some of these results are doubtful; see the notes after them."], "notes_on_the_results": {"doubts": ["A ring has leant over, and binds the metal through its own carbons, so its values are unlike an upright layer's, which in BEEF-vdW is often the lower."]}}], "between_the_densities": {"molecules_per_nm²_with_the_lowest_energy_per_molecule": {"rev-vdW-DF2": 3.22, "r²SCAN+rVV10": 3.22, "optB88-vdW": 3.22, "BEEF-vdW": 4.02}, "one_density_is_within_0.05_eV_of_the_lowest_in_every_method": false, "energy_of_each_added_molecule_eV": {"from 3.22 to 4.02 per nm²": {"rev-vdW-DF2": -0.9, "r²SCAN+rVV10": -0.9, "optB88-vdW": -1.9, "BEEF-vdW": -2.6}, "from 4.02 to 4.60 per nm²": {"rev-vdW-DF2": -0.8, "r²SCAN+rVV10": -1.3, "optB88-vdW": -1.1, "BEEF-vdW": 1.4}}, "note": "An added molecule's energy is a small difference between two layers, which magnifies their errors several times."}, "structure_of_one_layer": {"molecules_per_nm²": 4.6, "cell_Å": [[-6.696, -6.959, 0.0], [4.018, -2.32, 0.0], [0.0, 0.0, 36.0]], "atoms_Å": ["Rh 2.68 -3.09 1.00 held", "Rh 0.00 -1.55 3.19 held", "Rh 1.34 -2.32 5.33", "Rh 2.68 -3.11 7.47", "Rh 0.00 -3.09 1.00 held", "Rh 1.34 -3.87 3.19 held", "Rh -1.34 -2.32 5.33", "Rh 0.01 -3.08 7.47", "Rh -2.68 -7.73 1.00 held", "Rh -5.36 -6.19 3.19 held", "Rh -4.02 -6.95 5.40", "Rh -2.69 -7.75 7.59", "Rh 1.34 -0.77 1.00 held", "Rh 2.68 -1.55 3.19 held", "Rh 0.01 0.01 5.38", "Rh 1.33 -0.81 7.56", "Rh -1.34 -5.41 1.00 held", "Rh 0.00 -6.19 3.19 held", "Rh -2.68 -4.64 5.37", "Rh -1.33 -5.40 7.55", "Rh -4.02 -5.41 1.00 held", "Rh -2.68 -6.19 3.19 held", "Rh -1.35 -6.96 5.39", "Rh -4.03 -5.42 7.55", "Rh -2.68 -3.09 1.00 held", "Rh -1.34 -3.87 3.19 held", "Rh -0.00 -4.65 5.37", "Rh -2.66 -3.05 7.55", "O -3.96 -5.07 9.85", "P -2.53 -4.38 10.23", "O -2.48 -2.97 9.66", "O -1.43 -5.33 9.73", "C -2.60 -4.35 12.03", "C -1.36 -4.07 12.85", "C -1.46 -4.25 14.24", "C -0.35 -4.10 15.07", "C 0.88 -3.77 14.52", "C 0.99 -3.57 13.14", "C -0.12 -3.70 12.31", "H -0.69 -6.69 9.92", "H -2.99 -5.34 12.33", "H -3.39 -3.61 12.27", "H -2.42 -4.54 14.68", "H -0.46 -4.26 16.15", "H 1.77 -3.69 15.15", "H 1.97 -3.36 12.70", "H -0.00 -3.57 11.23", "O -5.35 -8.27 9.66", "P -4.00 -8.39 10.42", "O -2.81 -7.72 9.73", "O -3.65 -9.91 10.70", "C -4.43 -7.63 12.00", "C -3.53 -7.72 13.20", "C -2.16 -7.44 13.13", "C -1.38 -7.42 14.29", "C -1.95 -7.68 15.53", "C -3.31 -7.96 15.62", "C -4.09 -7.97 14.46", "H -2.76 -10.21 10.29", "H -5.43 -8.02 12.26", "H -4.59 -6.58 11.71", "H -1.71 -7.21 12.16", "H -0.31 -7.19 14.22", "H -1.33 -7.67 16.43", "H -3.78 -8.16 16.59", "H -5.17 -8.15 14.53"]}, "run_times": ["rev-vdW-DF2 relaxation of a molecule in VASP, with the learned potential PET-MAD-S choosing the steps, 4 runs (20 atoms): 367 to 584 s each on 32 vCPUs (AMD EPYC).", "single points of a molecule in VASP, in rev-vdW-DF2, optB88-vdW, BEEF-vdW (20 atoms): 721 s on 32 vCPUs (AMD EPYC).", "single points of a molecule in VASP, in r²SCAN+rVV10 (20 atoms): 303 s on 32 vCPUs (AMD EPYC).", "rev-vdW-DF2 relaxation of a molecule in VASP, with the learned potential PET-MAD-S choosing the steps (2 atoms): 160 s on 8 vCPUs (AMD EPYC).", "single points of a molecule in VASP, in rev-vdW-DF2, optB88-vdW, BEEF-vdW (2 atoms): 206 s on 8 vCPUs (AMD EPYC).", "single points of a molecule in VASP, in r²SCAN+rVV10 (2 atoms): 183 s on 8 vCPUs (AMD EPYC).", "search over packings with the learned potential PET-MAD-S and D3, 15 runs (52 to 78 atoms): 280 to 858 s each on 32 vCPUs (AMD EPYC, Intel Xeon).", "rev-vdW-DF2 relaxation in VASP, with the learned potential PET-MAD-S choosing the steps, 9 runs (66 to 78 atoms): 1,173 to 4,635 s each on 32 vCPUs (Intel Xeon).", "rev-vdW-DF2 relaxation in VASP, with the learned potential PET-MAD-S choosing the steps, 12 runs (20 to 40 atoms): 1,240 to 9,121 s each on 16 vCPUs (AMD EPYC, Intel Xeon).", "single points in VASP, in rev-vdW-DF2, optB88-vdW, BEEF-vdW, 5 runs (66 to 78 atoms): 3,291 to 8,293 s each on 32 vCPUs (AMD EPYC, Intel Xeon).", "single points in VASP, in r²SCAN+rVV10, 6 runs (28 to 78 atoms): 5,579 to 13,582 s each on 32 vCPUs (AMD EPYC).", "single points in VASP, in rev-vdW-DF2, with spin, 3 runs (66 to 78 atoms): 1,764 to 4,115 s each on 32 vCPUs (AMD EPYC, Intel Xeon).", "single points in VASP, in rev-vdW-DF2, optB88-vdW, BEEF-vdW, 7 runs (20 to 40 atoms): 3,075 to 6,841 s each on 16 vCPUs (AMD EPYC, Intel Xeon).", "search over packings with the learned potential PET-MAD-S and D3, 7 runs (32 to 39 atoms): 213 to 398 s each on 16 vCPUs (AMD EPYC)."]}